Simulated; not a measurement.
{"series": "Competing phases: perovskite NdMO₃, stress-free", "what_changes": "M", "about": "These values are gathered from the members' own records, and the series may have further members that aren't given here. A pair of members is compared in the methods that have both. The methods disagree on it if two put it in opposite orders, each by more than any stated margin, and it's otherwise too close to tell if one is within that margin. Signs are counted likewise. A percentage is null where the mean size is within the margin. Agreement between methods doesn't show that they're right.", "quantities": [{"quantity": "the ilmenite-type phase's energy over the perovskite one's, in meV per formula unit", "methods_and_checks": ["DFT in VASP at 0 K, in small ordered cells, from structures that the learned potential PET-MAD proposed. Each functional has its own relaxations, but for HSE06, which is on the r²SCAN+rVV10 structures. For such cells it has no check against measurements."], "members": [{"member": "Al", "r²SCAN+rVV10": 1526.6, "PBEsol": 1347.5, "LDA": 1479.4}, {"member": "Ga", "r²SCAN+rVV10": 1104.3, "PBEsol": 953.4, "LDA": 1059.2}, {"member": "In", "r²SCAN+rVV10": 488.5, "PBEsol": 380.4, "LDA": 447.8}, {"member": "Lu", "r²SCAN+rVV10": 348.1, "PBEsol": 266.1, "LDA": 316.3}, {"member": "Sc", "r²SCAN+rVV10": 661.4, "PBEsol": 574.3, "LDA": 648.3}], "agreement": {"margin": 1.5, "all methods": {"on_each_member's_sign": {"agree": 5, "disagree": 0}, "on_each_pair's_order": {"agree": 10, "disagree": 0}}, "PBEsol against r²SCAN+rVV10": {"on_each_member's_sign": {"agree": 5, "disagree": 0}, "on_each_pair's_order": {"agree": 10, "disagree": 0}, "mean_difference": -121.0, "mean_absolute_difference_as_percent_of_the_mean_size": 14.7, "mean_absolute_difference_in_changes_between_members_as_percent_of_their_mean_size": 8.7}, "LDA against r²SCAN+rVV10": {"on_each_member's_sign": {"agree": 5, "disagree": 0}, "on_each_pair's_order": {"agree": 10, "disagree": 0}, "mean_difference": -35.6, "mean_absolute_difference_as_percent_of_the_mean_size": 4.3, "mean_absolute_difference_in_changes_between_members_as_percent_of_their_mean_size": 2.7}}}, {"quantity": "the 4H hexagonal phase's energy over the perovskite one's, in meV per formula unit", "methods_and_checks": ["DFT in VASP at 0 K, in small ordered cells, from structures that the learned potential PET-MAD proposed. Each functional has its own relaxations, but for HSE06, which is on the r²SCAN+rVV10 structures. For such cells it has no check against measurements."], "members": [{"member": "Al", "r²SCAN+rVV10": 484.0, "PBEsol": 475.5, "LDA": 518.1, "HSE06": 460.9}, {"member": "Ga", "r²SCAN+rVV10": 542.5, "PBEsol": 506.1, "LDA": 559.0, "HSE06": 518.6}, {"member": "In", "note": "From some starts the learned potential relaxed the 4H hexagonal cell into another structure, which it put about 244 meV per formula unit lower, so that cell is probably only metastable. ", "r²SCAN+rVV10": 617.1, "PBEsol": 505.6, "LDA": 586.9, "HSE06": 475.1}, {"member": "Lu", "note": "From some starts the learned potential relaxed the 4H hexagonal cell into another structure, which it put about 328 meV per formula unit lower, so that cell is probably only metastable. The 4H hexagonal cell is partly rebuilt, since its framework has 2 bonds that the ideal phase lacks. ", "r²SCAN+rVV10": 729.5, "PBEsol": 592.0, "LDA": 679.8}, {"member": "Sc", "r²SCAN+rVV10": 672.2, "PBEsol": 590.2, "LDA": 662.7, "HSE06": 559.9}], "agreement": {"margin": 1.5, "all methods": {"on_each_member's_sign": {"agree": 5, "disagree": 0}, "on_each_pair's_order": {"agree": 9, "disagree": 1}}, "PBEsol against r²SCAN+rVV10": {"on_each_member's_sign": {"agree": 5, "disagree": 0}, "on_each_pair's_order": {"agree": 9, "disagree": 0, "too_close_to_tell": 1}, "mean_difference": -75.2, "mean_absolute_difference_as_percent_of_the_mean_size": 12.3, "mean_absolute_difference_in_changes_between_members_as_percent_of_their_mean_size": 53.7}, "LDA against r²SCAN+rVV10": {"on_each_member's_sign": {"agree": 5, "disagree": 0}, "on_each_pair's_order": {"agree": 10, "disagree": 0}, "mean_difference": -7.76, "mean_absolute_difference_as_percent_of_the_mean_size": 4.6, "mean_absolute_difference_in_changes_between_members_as_percent_of_their_mean_size": 34.5}, "HSE06 against r²SCAN+rVV10": {"on_each_member's_sign": {"agree": 4, "disagree": 0}, "on_each_pair's_order": {"agree": 5, "disagree": 1}, "mean_difference": -75.3, "mean_absolute_difference_as_percent_of_the_mean_size": 13.0, "mean_absolute_difference_in_changes_between_members_as_percent_of_their_mean_size": 69.6}}}]}